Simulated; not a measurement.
{"material": "amorphous Si₃₉Sc₂₉Al₂₆Y₆ oxide", "family": "silicate, aluminate and oxynitride glasses", "design": {"Al": 26, "Mg": 0, "Sr": 0, "La": 0, "Y": 6, "Sc": 29, "Ta": 0, "Ti": 0, "nitrogen": 0}, "nominal_atomic_percent": {"Si": 14.47, "Sc": 10.76, "Al": 9.65, "Y": 2.23, "O": 62.89}, "method": "One small cell of this glass, which a learned potential quenched from the melt. r²SCAN in the DFT code relaxed the atoms without spin, in a cell whose volume the potential had set, and HSE06 was run on the result. A gap lies between a cell's highest filled and lowest empty levels at Γ, so tail and defect states count. The formation energy is from the elements' crystals and O₂ and N₂ molecules, with no correction. The quench is many orders of magnitude faster than any real melt's, and the glass has no hydrogen or pores, so a deposited film may be denser or lighter. This composition may crystallise or unmix when it is really melted.", "check_against_measurements": "None of these values has been checked against measurements.", "atoms_in_the_cell": {"Al": 7, "O": 49, "Sc": 9, "Si": 11, "Y": 2}, "shows_crystalline_order": false, "formation_energy_ev_per_atom": -3.262, "r2scan_gap_ev": 4.669, "hse06_gap_ev": 5.973, "relaxation": {"converged": true, "steps": 9, "energy_change_ev": -0.12, "largest_force_left_ev_per_angstrom": 0.048}, "structure_from_the_learned_potential": {"cubic_cell_side_angstrom": 10.05, "positions_angstrom": {"Al": [[6.416, 3.926, 5.403], [8.544, 7.85, 9.846], [2.553, 3.44, 8.554], [8.428, 5.988, 6.915], [0.042, 6.255, 1.416], [0.668, 7.555, 5.527], [2.221, 1.185, 5.107]], "O": [[0.024, 6.032, 6.127], [2.433, 4.044, 6.909], [1.71, 1.51, 3.435], [8.399, 6.577, 1.123], [9.251, 0.77, 3.509], [2.442, 3.071, 1.197], [0.483, 7.856, 0.517], [1.016, 2.76, 9.112], [8.109, 6.446, 8.66], [8.654, 1.611, 8.256], [9.756, 8.36, 4.323], [5.645, 7.695, 2.941], [8.958, 9.029, 8.473], [2.304, 7.095, 4.744], [4.788, 4.597, 5.481], [3.654, 2.237, 5.388], [3.044, 9.725, 5.039], [6.593, 9.899, 7.467], [3.966, 9.853, 7.58], [6.328, 4.247, 1.698], [2.069, 9.906, 9.457], [0.738, 6.052, 2.979], [0.373, 4.772, 0.599], [9.864, 3.247, 4.187], [1.203, 8.653, 6.81], [4.546, 2.766, 2.391], [3.605, 2.089, 8.609], [8.887, 4.128, 7.231], [4.944, 8.229, 5.418], [7.433, 9.087, 0.54], [10.025, 2.324, 1.595], [3.97, 6.731, 7.664], [6.736, 2.714, 6.66], [7.272, 5.455, 5.57], [4.581, 0.409, 0.198], [7.256, 9.355, 4.239], [4.726, 0.165, 3.16], [7.124, 3.416, 9.194], [6.589, 2.843, 4.038], [8.883, 0.03, 6.123], [6.791, 1.51, 1.697], [2.53, 9.123, 1.892], [3.384, 5.912, 2.62], [7.809, 7.719, 6.415], [5.239, 5.97, 10.041], [2.276, 4.436, 4.523], [1.049, 1.723, 6.29], [3.168, 4.839, 9.448], [3.012, 7.445, 9.974]], "Sc": [[0.36, 0.503, 7.716], [3.784, 8.393, 3.523], [7.148, 5.269, 0.106], [4.114, 4.51, 1.361], [6.443, 9.449, 2.309], [0.447, 3.922, 5.911], [6.501, 7.27, 4.757], [3.369, 1.173, 1.993], [3.227, 8.238, 6.604]], "Si": [[0.151, 2.046, 3.195], [6.194, 2.811, 2.479], [3.887, 6.308, 9.186], [2.161, 5.831, 3.648], [8.846, 9.65, 4.512], [7.967, 9.136, 7.171], [3.403, 3.842, 5.6], [1.99, 8.563, 0.464], [7.881, 2.982, 7.81], [3.589, 0.53, 8.958], [0.906, 3.265, 0.623]], "Y": [[5.248, 0.466, 5.637], [6.875, 0.903, 9.588]]}}, "structure_relaxed_by_dft": {"cubic_cell_side_angstrom": 10.05, "positions_angstrom": {"Al": [[6.414, 3.925, 5.404], [8.539, 7.845, 9.831], [2.535, 3.442, 8.536], [8.4, 5.996, 6.907], [0.036, 6.281, 1.436], [0.671, 7.565, 5.52], [2.222, 1.162, 5.106]], "O": [[10.042, 6.052, 6.1], [2.407, 4.046, 6.886], [1.696, 1.515, 3.445], [8.392, 6.599, 1.132], [9.222, 0.814, 3.524], [2.45, 3.074, 1.23], [0.479, 7.87, 0.517], [1.011, 2.807, 9.144], [8.076, 6.432, 8.664], [8.667, 1.617, 8.241], [9.798, 8.405, 4.312], [5.672, 7.695, 2.932], [8.929, 9.022, 8.455], [2.31, 7.085, 4.77], [4.775, 4.575, 5.463], [3.637, 2.229, 5.383], [3.065, 9.713, 5.054], [6.584, 9.917, 7.447], [3.97, 9.791, 7.599], [6.329, 4.221, 1.724], [2.059, 9.904, 9.445], [0.75, 6.069, 2.995], [0.397, 4.812, 0.62], [9.845, 3.269, 4.209], [1.222, 8.65, 6.814], [4.549, 2.732, 2.396], [3.555, 2.067, 8.528], [8.901, 4.148, 7.223], [4.968, 8.225, 5.395], [7.426, 9.085, 0.53], [10.022, 2.382, 1.617], [3.978, 6.679, 7.668], [6.736, 2.754, 6.696], [7.251, 5.465, 5.556], [4.561, 0.46, 0.189], [7.282, 9.328, 4.225], [4.738, 0.145, 3.144], [7.183, 3.433, 9.208], [6.589, 2.818, 4.052], [8.876, 0.023, 6.12], [6.801, 1.492, 1.709], [2.543, 9.131, 1.876], [3.412, 5.923, 2.648], [7.816, 7.723, 6.392], [5.215, 5.96, 0.031], [2.257, 4.42, 4.508], [1.047, 1.673, 6.295], [3.164, 4.814, 9.463], [2.997, 7.433, 9.958]], "Sc": [[0.362, 0.443, 7.669], [3.833, 8.383, 3.501], [7.132, 5.264, 0.128], [4.116, 4.493, 1.381], [6.463, 9.433, 2.307], [0.433, 3.976, 5.904], [6.538, 7.284, 4.736], [3.346, 1.179, 1.987], [3.254, 8.19, 6.612]], "Si": [[0.147, 2.071, 3.207], [6.191, 2.781, 2.495], [3.878, 6.282, 9.191], [2.171, 5.839, 3.665], [8.858, 9.668, 4.512], [7.945, 9.134, 7.155], [3.392, 3.834, 5.587], [1.99, 8.562, 0.459], [7.912, 3.0, 7.815], [3.576, 0.523, 8.946], [0.924, 3.304, 0.647]], "Y": [[5.221, 0.461, 5.636], [6.902, 0.908, 9.594]]}}, "run_times": ["a learned potential's quench at 7 K/ps in LAMMPS, 4 melts to a run, 4 runs (399 to 401 atoms): 3,999 to 5,485 s each on 4 vCPUs (AMD EPYC).", "a learned potential's quench of 6 small cells in LAMMPS (81 atoms): 317 s on 4 vCPUs (AMD EPYC).", "r²SCAN relaxation, 6 runs (78 to 81 atoms): 30 to 82 s each on 16 vCPUs (AMD EPYC).", "r²SCAN single point, 6 runs (78 to 81 atoms): 7 to 24 s each on 16 vCPUs (AMD EPYC, Intel Xeon).", "HSE06 single point, 6 runs (78 to 81 atoms): 14 to 18 s each on 16 vCPUs (AMD EPYC)."]}